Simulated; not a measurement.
{"formula": "RaSr2In6O12", "space_group": "P-6", "property": "effective masses", "method": {"name": "r²SCAN without spin–orbit coupling or phonons, as the bare bands' conductivity masses, averaged over each edge's carriers at 300 K", "program": "The DFT code and BoltzTraP2 26.3.1"}, "notes": ["A carrier's mass is the harmonic mean over directions.", "The distance to the next band is the least at one k-point, among the states within 0.1 eV of the edge.", "Coordinates of k are in the reciprocal axes of the conventional cell.", "The remaining notes are on the crystal's structure and ground state.", "Nearly all the compounds of Ra from which the hull is built are copies of like elements' compounds, so a missing competing phase is likelier than usual.", "The gap in r²SCAN is typically 20 to 30% too narrow, by our tests."], "caution": "Some of these results are doubtful; see the notes after them.", "structure": {"cell": {"a": 10.038, "c": 3.32}, "sites": [["Ra", "1a", 0, 0, 0], ["Sr", "1c", "1/3", "2/3", 0], ["Sr", "1f", "2/3", "1/3", 0.5], ["In", "3j", 0.0022, 0.3524, 0], ["In", "3k", 0.3509, 0.3498, 0.5], ["O", "3j", 0.1171, 0.8007, 0], ["O", "3j", 0.5226, 0.3971, 0], ["O", "3k", 0.1214, 0.5203, 0.5], ["O", "3k", 0.2914, 0.1057, 0.5]], "relaxed_in": "r²SCAN", "starting_structure": "a guess, made by putting other elements into another crystal's structure, with its cell estimated from like compounds, by learned potentials and a fit to DFT's volumes"}, "values": {"electron_mass_mₑ": 0.26, "electron_masses_by_direction_mₑ": {"in the ab plane": 0.27, "along c": 0.23}, "electron_density_of_states_mass_mₑ": 0.25, "effective_density_of_conduction_states_at_300_K_per_cm3": 3.2e+18, "conduction_bottom_at": "Γ", "distance_to_the_next_conduction_band_eV": 1.55, "hole_mass_mₑ": 5.7, "hole_masses_by_direction_mₑ": {"in the ab plane": 5.9, "along c": 5.3}, "hole_density_of_states_mass_mₑ": 18, "effective_density_of_valence_states_at_300_K_per_cm3": 1.9e+21, "valence_top_at": "near k = (0.5, 0, 0.26)", "distance_to_the_next_valence_band_eV": 0.0}, "ground_state": {"method": "r²SCAN", "program": "dft", "energy_above_hull_meV_per_atom": 19, "magnetic_order": "none"}, "notes_on_the_results": {"on_the_method": {"known_error": "We have no test on bands as narrow as its holes', whose masses depend strongly on the functional, and whose real carriers often hop as small polarons, while in our tests the electrons' masses of 12 semiconductors were 8% off HSE06's."}}, "run_times": {"this_property": ["r²SCAN single point with band energies, 6 runs (21 atoms, 63 k-points): from 19 s (bands at 28 k-points) to 2.3 min (bands at 320 k-points) on 16 vCPUs (Intel Xeon), summing to 8.2 min.", "r²SCAN single point with band energies (21 atoms, 63 k-points, bands at 1 k-point): 40 s on 4 vCPUs (Intel Xeon).", "BoltzTraP2, band interpolation and Boltzmann transport (21 atoms, 14 bands, 370 irreducible k-points): 34 s on 4 vCPUs (AMD EPYC).", "Together these used 2.3 vCPU-hours."]}}